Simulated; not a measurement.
{"material": "P4₂/nmc HfO₂(100) on P-1 In₄Sn₃O₁₂(001)", "family": "junctions of semiconductors and insulators", "design": {"substrate": "In4Sn3O12", "film": "HfO2 P4_2/nmc", "fit": 1}, "method": "One abrupt interface between two stoichiometric slabs in vacuum, at 0 K, with the film strained to the substrate. Indices are on the axes of each space group's standard setting. Each crystal was relaxed beforehand in r²SCAN+rVV10 in VASP. The learned potential PET-MAD ranked its faces and endings, and with D3 chose the arrangement, and but for magnetic metals and some other magnets set the film's thinning and inner displacements and each slab's far face, which DFT holds as they are. r²SCAN+rVV10 in our DFT code (PAW, 480 eV, dipole correction) relaxed up to 6 Å on each side of the interface, and the same atoms of each slab alone, for up to three pairs of endings. The values are those of the pair with the highest work of separation less the cost of its two cuts, which is the potential's less what the bare slabs gain in DFT. Band edges are those of the unstrained bulk crystals in HSE06, plus any spin–orbit shift from r²SCAN in VASP, lined up by the atoms' potentials in each slab's middle, and followed to the interface along any field there.", "check_against_measurements": {"summary": "The valence offsets were compared with published measurements on 103 pairs, whatever face was measured, and the conduction offsets on 40, many of them derived from measured gaps. They were 0.91 and 0.93 eV off (root mean square). Half of the valence offsets were within 0.38 eV, but 19 missed by over 1 eV, and the worst by 3.9 eV. Sorted afterwards, those with a face that is said to be made neutral by a partly filled plane, or with a warning of a field, did no better than predicting no change, and those with a gap of over 6 eV were about 1.2 eV off. The work and the dipole are unchecked. About a fifth of the library was added after this comparison: most of its magnets, ordered alloys and semimetals, every crystal of over 24 atoms, and those with Pr, Nd or a noble gas.", "properties": {"valence offset": {"bar": "missed, with a mean error in a change of 0.92 eV, against a bar of 0.35 and 1.76 for predicting no change", "least_change_taken_as_resolved": "0.95 eV"}, "conduction offset": {"bar": "missed, with a mean error in a change of 0.70 eV, against a bar of 0.35 and 1.42 for predicting no change", "least_change_taken_as_resolved": "0.95 eV"}}}, "warnings": ["Only those faces of In₄Sn₃O₁₂ that have small cells were tried, so it may have one of lower energy.", "In₄Sn₃O₁₂ is an ordered cell, which stands for a crystal whose mixed atoms are usually disordered.", "Nothing tests how far the two crystals would react in time, or whether this interface could be grown. Other faces, endings or oxygen contents can give very different values."], "caution": "Some of these results are doubtful; see the notes after them.", "substrate": {"formula": "In4Sn3O12", "space_group": "P-1", "lattice_lengths_A": [6.178, 6.266, 12.492], "face": "(001)", "cells_in_the_ending": 1, "outer_planes_before_relaxing": "InO₂, SnO at 0.7 Å, O at 1.5 Å, InO at 1.9 Å", "on_the_relaxed_bare_face": "each element's outermost atom lies at a depth of 0.0 Å for O, 0.4 Å for In and 1.2 Å for Sn", "hse06_gap_eV": 2.78, "r2scan_rvv10_gap_without_spin_orbit_coupling_eV": 1.78, "spin_orbit_coupling_included": true, "bare_ionisation_energy_eV": 8.27, "bare_electron_affinity_eV": 5.49}, "film": {"formula": "HfO2", "space_group": "P4_2/nmc", "lattice_lengths_A": [3.564, 3.564, 5.152], "face": "(100)", "cells_in_the_ending": 1, "outer_planes_before_relaxing": "HfO₂, HfO₂ at 1.8 Å", "on_the_relaxed_bare_face": "each element's outermost atom lies at a depth of 0.0 Å for O and 0.3 Å for Hf", "note": "The lattice lengths are the unstrained crystal's, and the bare levels the strained film's.", "hse06_gap_eV": 6.3, "r2scan_rvv10_gap_without_spin_orbit_coupling_eV": 5.16, "spin_orbit_coupling_included": true, "bare_ionisation_energy_eV": 6.97, "bare_electron_affinity_eV": 0.66}, "fit": "4 cells of HfO₂(100) on 2 of In₄Sn₃O₁₂(001), with [011] along [010], in 76.4 Å² and 284 atoms; the film is strained by +4.1% and −0.1% in the plane and −1.8% along its normal", "values": {"valence_offset_eV": 0.72, "conduction_offset_eV": 4.24, "work_of_separation_J_per_m2": 1.98, "shortest_distance_across_A": 2.03, "interface_dipole_eV": -0.59, "alignment": "staggered (type II), with the lower conduction edge in In₄Sn₃O₁₂ and the higher valence edge in HfO₂"}, "standard_errors": {}, "definitions": {"valence_offset_eV": "The film's valence edge less the substrate's.", "conduction_offset_eV": "The film's conduction edge less the substrate's.", "work_of_separation_J_per_m2": "The energy to part the interface into two relaxed slabs, with the film still strained.", "shortest_distance_across_A": "The shortest distance between an atom of the substrate and one of the film.", "interface_dipole_eV": "How far joining raises the film's levels against the substrate's, from where a common vacuum level puts them."}, "search": ["the learned potential PET-MAD, with D3's dispersion, relaxed 48 placings of 3 pairs of endings, and has a work of separation of 2.02 J/m² for this one", "In₄Sn₃O₁₂ ends, before relaxing and in one cell of its face, in InO₂, SnO at 0.7 Å, O at 1.5 Å, InO at 1.9 Å", "HfO₂ ends, before relaxing and in one cell of its face, in HfO₂, HfO₂ at 1.8 Å"], "other_endings": ["in the same DFT with In₄Sn₃O₁₂ ending in SnO₂, InO at 0.6 Å, O at 1.4 Å, InO at 1.9 Å, which ranks 0.08 J/m² behind: valence offset +0.04 eV, conduction offset +3.57 eV, dipole −1.16 eV and work of separation 1.77 J/m², with a bare ionisation energy of 8.17 eV for In₄Sn₃O₁₂ and Hf–O nearest across (its joined cell's furthest atom, of O, moved 0.82 Å)", "in the same DFT with In₄Sn₃O₁₂ ending in InO, O at 0.5 Å, SnO at 1.3 Å, InO₂ at 1.9 Å (the cut goes through a plane of InO₂, and leaves it partly filled, with InO), which ranks 0.60 J/m² behind: valence offset +0.66 eV, conduction offset +4.18 eV, dipole −0.88 eV and work of separation 1.37 J/m², with a bare ionisation energy of 8.51 eV for In₄Sn₃O₁₂ and Hf–O nearest across (its joined cell's furthest atom, of O, moved 0.93 Å)"], "bonding": "shortest distance across 2.03 Å (Hf–O, the film's atom first); contacts within 1.17 times their covalent radii and 0.7 Å of both atoms' shortest: Hf–O 6.5 per nm² at 2.03–2.26 Å, O–Sn 2.6 per nm² at 2.04–2.10 Å, O–In 3.9 per nm² at 2.13–2.22 Å", "structure": {"cell_A": [[-1.011, 6.184, 0.0], [-12.355, 0.0, 0.0], [0.0, 0.0, 56.0]], "symbols": "O O In Sn O O In O O Sn O O In O In O Sn O O O O Sn O In O In O O Sn O O In O O Sn In O O O O In Sn O O In O O Sn O O In O In O Sn O O O O Sn O In O In O O Sn O O In O O Sn In O O O O In Sn O O In O O Sn O O In O In O Sn O O O O Sn O In O In O O Sn O O In O O Sn In O O O O In Sn O O In O O Sn O O In O In O Sn O O O O Sn O In O In O O Sn O O In O O Sn In O O Hf O O Hf O O Hf O O Hf O O Hf O O Hf O O Hf O O Hf O O Hf O O Hf O O Hf O O Hf O O Hf O O Hf O O Hf O O Hf O O Hf O O Hf O O Hf O O Hf O O Hf O O Hf O O Hf O O Hf O O Hf O O Hf O O Hf O O Hf O O Hf O O Hf O O Hf O O Hf O O Hf O O Hf O O Hf O O Hf O O Hf O O Hf O O Hf O O Hf O O Hf O O Hf O O Hf O O Hf O O", "substrate_atoms": 152, "positions_from_the_learned_potential_A": [[-1.73, 5.15, 6.73], [-4.37, 0.51, 6.98], [-3.46, 6.0, 7.12], [-4.26, 2.3, 7.91], [-2.27, 2.1, 7.53], [-4.71, 4.24, 8.06], [-6.69, 5.46, 8.35], [-5.81, 1.51, 8.93], [-2.88, 6.16, 9.2], [-1.52, 1.96, 9.44], [-1.19, 3.92, 9.8], [-3.51, 2.46, 9.91], [-3.84, 4.61, 10.2], [-5.67, 5.73, 10.42], [-4.86, 1.47, 11.27], [-0.84, 1.75, 11.38], [-6.8, 4.43, 11.74], [-2.62, 5.1, 11.86], [-4.96, 3.58, 11.9], [-3.31, 1.54, 12.86], [-5.65, 0.03, 12.9], [-1.48, 0.69, 13.0], [-1.25, 3.45, 13.45], [-3.43, 3.62, 13.51], [-3.65, 5.56, 14.28], [-4.5, 0.57, 14.6], [-4.77, 2.71, 14.86], [-0.87, 1.21, 14.93], [-6.68, 3.19, 15.37], [-6.45, 5.2, 15.75], [-2.44, 3.56, 16.0], [-2.63, 5.77, 16.18], [-3.47, 0.82, 16.5], [-5.86, 2.93, 17.26], [-3.77, 2.67, 17.31], [-5.76, 5.59, 17.79], [-3.87, 4.69, 17.97], [-0.65, 0.03, 17.97], [-4.53, 1.33, 18.87], [-2.32, 2.85, 18.87], [-0.43, 1.95, 19.05], [-2.41, 4.86, 19.53], [-6.5, 4.61, 19.58], [-1.71, 0.53, 20.34], [-3.55, 1.77, 20.66], [-3.75, 3.97, 20.84], [-5.91, 2.34, 21.09], [-5.68, 4.35, 21.47], [-4.3, 0.14, 21.91], [-1.42, 4.83, 21.98], [-0.68, 0.78, 22.24], [-2.54, 1.98, 22.56], [-2.76, 3.92, 23.33], [-4.93, 4.09, 23.39], [-3.69, 0.66, 23.83], [-5.7, 1.33, 23.94], [-2.87, 6.0, 23.98], [-1.2, 3.95, 24.92], [-3.62, 2.47, 24.94], [-5.63, 3.14, 25.07], [-5.37, 5.8, 25.5], [-1.3, 6.04, 25.56], [-0.47, 1.8, 26.35], [-2.36, 2.92, 26.53], [-2.66, 5.04, 26.9], [-5.03, 3.6, 27.03], [-4.63, 5.57, 27.43], [-3.21, 1.35, 27.56], [-6.52, 6.16, 27.99], [-5.78, 2.15, 28.4], [-1.45, 3.14, 28.53], [-3.73, 5.34, 29.26], [-1.75, 5.04, 28.97], [-2.53, 1.57, 29.55], [-0.63, 0.76, 29.77], [-4.48, 1.76, 30.02], [-7.91, 5.15, 6.73], [-10.55, 0.51, 6.98], [-9.64, 6.0, 7.12], [-10.43, 2.3, 7.91], [-8.45, 2.1, 7.53], [-10.89, 4.24, 8.06], [-12.87, 5.46, 8.35], [-11.99, 1.51, 8.93], [-9.06, 6.16, 9.2], [-7.7, 1.96, 9.44], [-7.37, 3.92, 9.8], [-9.68, 2.46, 9.91], [-10.01, 4.61, 10.2], [-11.84, 5.73, 10.42], [-11.04, 1.47, 11.27], [-7.02, 1.75, 11.38], [-12.98, 4.43, 11.74], [-8.79, 5.1, 11.86], [-11.13, 3.58, 11.9], [-9.49, 1.54, 12.86], [-11.83, 0.03, 12.9], [-7.66, 0.69, 13.0], [-7.43, 3.45, 13.45], [-9.6, 3.62, 13.51], [-9.83, 5.56, 14.28], [-10.68, 0.57, 14.6], [-10.95, 2.71, 14.86], [-7.05, 1.21, 14.93], [-12.86, 3.19, 15.37], [-12.63, 5.2, 15.75], [-8.62, 3.56, 16.0], [-8.81, 5.77, 16.18], [-9.64, 0.82, 16.5], [-12.04, 2.93, 17.26], [-9.95, 2.67, 17.31], [-11.94, 5.59, 17.79], [-10.05, 4.69, 17.97], [-6.83, 0.03, 17.97], [-10.7, 1.33, 18.87], [-8.5, 2.85, 18.87], [-6.61, 1.95, 19.05], [-8.59, 4.86, 19.53], [-12.68, 4.61, 19.58], [-7.89, 0.53, 20.34], [-9.73, 1.77, 20.66], [-9.93, 3.97, 20.84], [-12.09, 2.34, 21.09], [-11.86, 4.35, 21.47], [-10.48, 0.14, 21.91], [-7.59, 4.83, 21.98], [-6.86, 0.78, 22.24], [-8.72, 1.98, 22.56], [-8.94, 3.92, 23.33], [-11.11, 4.09, 23.39], [-9.87, 0.66, 23.83], [-11.88, 1.33, 23.94], [-9.05, 6.0, 23.98], [-7.48, 4.01, 25.03], [-9.74, 2.44, 24.96], [-11.73, 3.1, 25.04], [-11.45, 5.87, 25.53], [-7.52, 6.09, 25.65], [-6.87, 1.85, 26.44], [-8.7, 2.96, 26.69], [-8.79, 5.08, 27.24], [-11.04, 3.63, 26.95], [-10.77, 5.59, 27.47], [-9.65, 1.45, 27.89], [-12.69, 5.92, 27.84], [-11.87, 2.06, 28.27], [-7.14, 3.7, 29.37], [-10.17, 5.44, 29.54], [-7.99, 5.5, 29.3], [-9.46, 1.47, 30.09], [-7.36, 1.27, 29.59], [-11.04, 2.92, 29.94], [-7.69, 2.76, 48.97], [-9.77, 2.61, 49.23], [-8.43, 4.7, 49.27], [-10.4, 1.23, 47.7], [-8.28, 1.46, 47.48], [-6.93, 3.73, 47.42], [-7.58, 3.03, 45.57], [-9.58, 2.98, 45.57], [-8.23, 5.21, 45.72], [-10.2, 1.49, 43.91], [-8.13, 1.62, 43.91], [-6.97, 3.96, 43.91], [-7.48, 3.04, 42.16], [-9.55, 2.9, 42.16], [-8.37, 5.2, 42.16], [-10.2, 1.49, 40.41], [-8.13, 1.62, 40.41], [-6.97, 3.96, 40.41], [-7.48, 3.04, 38.67], [-9.55, 2.9, 38.66], [-8.37, 5.2, 38.66], [-10.2, 1.49, 36.92], [-8.13, 1.62, 36.91], [-6.97, 3.96, 36.92], [-7.57, 2.99, 35.13], [-9.7, 2.95, 35.11], [-8.45, 5.21, 35.21], [-10.22, 1.62, 33.31], [-8.3, 1.37, 33.86], [-7.2, 3.95, 33.41], [-7.13, 3.25, 31.48], [-9.17, 2.8, 31.74], [-7.86, 5.22, 31.33], [-11.03, 4.31, 48.97], [-0.75, 4.16, 49.23], [-10.76, 0.06, 49.27], [-1.38, 2.78, 47.7], [-11.62, 3.01, 47.48], [-10.27, 5.28, 47.42], [-10.92, 4.58, 45.57], [-12.93, 4.52, 45.57], [-10.56, 0.57, 45.72], [-1.18, 3.03, 43.91], [-11.47, 3.17, 43.91], [-10.31, 5.51, 43.91], [-10.83, 4.58, 42.16], [-12.9, 4.45, 42.16], [-10.7, 0.56, 42.16], [-1.18, 3.03, 40.41], [-11.47, 3.17, 40.41], [-10.31, 5.51, 40.41], [-10.83, 4.58, 38.67], [-12.9, 4.45, 38.66], [-10.7, 0.56, 38.66], [-1.18, 3.03, 36.92], [-11.47, 3.17, 36.91], [-10.31, 5.51, 36.92], [-10.73, 4.71, 35.07], [-12.84, 4.46, 35.11], [-10.64, 0.55, 35.09], [-1.3, 3.0, 33.39], [-11.64, 3.25, 32.94], [-10.04, 5.16, 33.14], [-11.06, 4.47, 31.34], [-0.82, 4.75, 30.88], [-10.54, 0.42, 31.66], [-2.01, 5.85, 48.97], [-4.09, 5.71, 49.23], [-1.75, 1.61, 49.27], [-4.72, 4.32, 47.7], [-2.6, 4.55, 47.48], [-0.24, 0.64, 47.42], [-1.91, 6.12, 45.57], [-3.91, 6.07, 45.57], [-1.55, 2.11, 45.72], [-4.53, 4.58, 43.91], [-2.45, 4.72, 43.91], [-0.29, 0.87, 43.91], [-1.81, 6.13, 42.16], [-3.88, 6.0, 42.16], [-1.69, 2.11, 42.16], [-4.53, 4.58, 40.41], [-2.45, 4.72, 40.41], [-0.29, 0.87, 40.41], [-1.81, 6.13, 38.67], [-3.88, 6.0, 38.66], [-1.69, 2.11, 38.66], [-4.53, 4.58, 36.92], [-2.45, 4.72, 36.91], [-0.29, 0.87, 36.92], [-1.75, 6.13, 35.18], [-3.81, 6.03, 35.18], [-1.57, 2.11, 35.17], [-4.47, 4.67, 33.38], [-2.33, 4.79, 33.3], [-0.17, 0.96, 33.45], [-0.91, 0.15, 31.8], [-3.94, 6.16, 31.91], [-1.77, 2.14, 31.62], [-4.34, 1.21, 48.97], [-6.42, 1.07, 49.23], [-5.09, 3.15, 49.27], [-8.06, 5.87, 47.7], [-5.95, 6.1, 47.48], [-3.59, 2.19, 47.42], [-4.24, 1.49, 45.57], [-6.24, 1.43, 45.57], [-4.89, 3.66, 45.72], [-7.87, 6.13, 43.91], [-4.78, 0.08, 43.91], [-3.63, 2.42, 43.91], [-4.14, 1.49, 42.16], [-6.21, 1.36, 42.16], [-5.03, 3.65, 42.16], [-7.87, 6.13, 40.41], [-4.78, 0.08, 40.41], [-3.63, 2.42, 40.41], [-4.14, 1.49, 38.67], [-6.21, 1.36, 38.66], [-5.03, 3.65, 38.66], [-7.87, 6.13, 36.92], [-4.78, 0.08, 36.91], [-3.63, 2.42, 36.92], [-4.22, 1.47, 35.23], [-6.2, 1.42, 35.33], [-5.04, 3.73, 35.15], [-8.05, 5.99, 33.29], [-4.85, 0.05, 33.57], [-3.52, 2.48, 33.57], [-4.4, 1.52, 32.02], [-6.4, 1.45, 32.17], [-5.09, 3.6, 31.82]], "relaxed_positions_A": [[-1.73, 5.15, 6.73], [-4.37, 0.51, 6.98], [-3.46, 6.0, 7.12], [-4.26, 2.3, 7.91], [-2.27, 2.1, 7.53], [-4.71, 4.24, 8.06], [-6.69, 5.46, 8.35], [-5.81, 1.51, 8.93], [-2.88, 6.16, 9.2], [-1.52, 1.96, 9.44], [-1.19, 3.92, 9.8], [-3.51, 2.46, 9.91], [-3.84, 4.61, 10.2], [-5.67, 5.73, 10.42], [-4.86, 1.47, 11.27], [-0.84, 1.75, 11.38], [-6.8, 4.43, 11.74], [-2.62, 5.1, 11.86], [-4.96, 3.58, 11.9], [-3.31, 1.54, 12.86], [-5.65, 0.03, 12.9], [-1.48, 0.69, 13.0], [-1.25, 3.45, 13.45], [-3.43, 3.62, 13.51], [-3.65, 5.56, 14.28], [-4.5, 0.57, 14.6], [-4.77, 2.71, 14.86], [-0.87, 1.21, 14.93], [-6.68, 3.19, 15.37], [-6.45, 5.2, 15.75], [-2.44, 3.56, 16.0], [-2.63, 5.77, 16.18], [-3.47, 0.82, 16.5], [-5.86, 2.93, 17.26], [-3.77, 2.67, 17.31], [-5.76, 5.59, 17.79], [-3.87, 4.69, 17.97], [-0.65, 0.03, 17.97], [-4.53, 1.33, 18.87], [-2.32, 2.85, 18.87], [-0.43, 1.95, 19.05], [-2.41, 4.86, 19.53], [-6.5, 4.61, 19.58], [-1.71, 0.53, 20.34], [-3.55, 1.77, 20.66], [-3.75, 3.97, 20.84], [-5.91, 2.34, 21.09], [-5.68, 4.35, 21.47], [-4.3, 0.14, 21.91], [-1.42, 4.83, 21.98], [-0.68, 0.78, 22.24], [-2.54, 1.98, 22.56], [-2.76, 3.92, 23.33], [-4.93, 4.09, 23.39], [-3.69, 0.66, 23.83], [-5.7, 1.33, 23.94], [-2.87, 6.0, 23.98], [-1.2, 3.95, 24.89], [-3.61, 2.46, 24.93], [-5.63, 3.13, 25.08], [-5.35, 5.79, 25.49], [-1.3, 6.03, 25.59], [-0.48, 1.8, 26.34], [-2.37, 2.92, 26.53], [-2.69, 5.03, 26.86], [-5.05, 3.6, 27.02], [-4.63, 5.56, 27.44], [-3.2, 1.34, 27.58], [-6.54, 6.14, 27.95], [-5.81, 2.15, 28.4], [-1.45, 3.15, 28.5], [-3.74, 5.26, 29.25], [-1.75, 5.04, 28.98], [-2.53, 1.64, 29.58], [-0.66, 0.76, 29.73], [-4.51, 1.73, 30.0], [-7.91, 5.15, 6.73], [-10.55, 0.51, 6.98], [-9.64, 6.0, 7.12], [-10.43, 2.3, 7.91], [-8.45, 2.1, 7.53], [-10.89, 4.24, 8.06], [-12.87, 5.46, 8.35], [-11.99, 1.51, 8.93], [-9.06, 6.16, 9.2], [-7.7, 1.96, 9.44], [-7.37, 3.92, 9.8], [-9.68, 2.46, 9.91], [-10.01, 4.61, 10.2], [-11.84, 5.73, 10.42], [-11.04, 1.47, 11.27], [-7.02, 1.75, 11.38], [-12.98, 4.43, 11.74], [-8.79, 5.1, 11.86], [-11.13, 3.58, 11.9], [-9.49, 1.54, 12.86], [-11.83, 0.03, 12.9], [-7.66, 0.69, 13.0], [-7.43, 3.45, 13.45], [-9.6, 3.62, 13.51], [-9.83, 5.56, 14.28], [-10.68, 0.57, 14.6], [-10.95, 2.71, 14.86], [-7.05, 1.21, 14.93], [-12.86, 3.19, 15.37], [-12.63, 5.2, 15.75], [-8.62, 3.56, 16.0], [-8.81, 5.77, 16.18], [-9.64, 0.82, 16.5], [-12.04, 2.93, 17.26], [-9.95, 2.67, 17.31], [-11.94, 5.59, 17.79], [-10.05, 4.69, 17.97], [-6.83, 0.03, 17.97], [-10.7, 1.33, 18.87], [-8.5, 2.85, 18.87], [-6.61, 1.95, 19.05], [-8.59, 4.86, 19.53], [-12.68, 4.61, 19.58], [-7.89, 0.53, 20.34], [-9.73, 1.77, 20.66], [-9.93, 3.97, 20.84], [-12.09, 2.34, 21.09], [-11.86, 4.35, 21.47], [-10.48, 0.14, 21.91], [-7.59, 4.83, 21.98], [-6.86, 0.78, 22.24], [-8.72, 1.98, 22.56], [-8.94, 3.92, 23.33], [-11.11, 4.09, 23.39], [-9.87, 0.66, 23.83], [-11.88, 1.33, 23.94], [-9.05, 6.0, 23.98], [-7.47, 4.0, 25.0], [-9.74, 2.43, 24.96], [-11.73, 3.1, 25.05], [-11.45, 5.86, 25.51], [-7.51, 6.07, 25.68], [-6.88, 1.85, 26.42], [-8.71, 2.95, 26.71], [-8.8, 5.08, 27.2], [-11.06, 3.63, 26.94], [-10.78, 5.59, 27.46], [-9.67, 1.44, 27.86], [-12.72, 5.9, 27.81], [-11.89, 2.05, 28.27], [-7.22, 3.66, 29.32], [-10.18, 5.42, 29.51], [-8.01, 5.49, 29.28], [-9.46, 1.46, 30.09], [-7.38, 1.24, 29.54], [-11.04, 2.91, 29.93], [-7.7, 2.77, 48.95], [-9.78, 2.62, 49.21], [-8.44, 4.71, 49.25], [-10.41, 1.24, 47.68], [-8.29, 1.47, 47.46], [-6.94, 3.74, 47.4], [-7.59, 3.04, 45.55], [-9.6, 2.99, 45.54], [-8.25, 5.22, 45.7], [-10.21, 1.5, 43.89], [-8.14, 1.64, 43.89], [-6.98, 3.97, 43.89], [-7.5, 3.05, 42.14], [-9.57, 2.91, 42.14], [-8.39, 5.21, 42.14], [-10.21, 1.5, 40.39], [-8.14, 1.64, 40.39], [-6.98, 3.97, 40.39], [-7.5, 3.05, 38.64], [-9.57, 2.91, 38.64], [-8.39, 5.21, 38.64], [-10.21, 1.5, 36.89], [-8.14, 1.64, 36.89], [-6.98, 3.97, 36.89], [-7.57, 2.99, 35.13], [-9.72, 2.95, 35.07], [-8.48, 5.21, 35.19], [-10.24, 1.63, 33.32], [-8.33, 1.37, 33.84], [-7.23, 3.95, 33.39], [-7.14, 3.27, 31.5], [-9.19, 2.82, 31.71], [-7.84, 5.24, 31.3], [-11.04, 4.32, 48.95], [-0.77, 4.17, 49.21], [-10.77, 0.07, 49.25], [-1.4, 2.79, 47.68], [-11.63, 3.02, 47.46], [-10.28, 5.29, 47.4], [-10.94, 4.59, 45.55], [-12.94, 4.53, 45.54], [-10.58, 0.58, 45.7], [-1.2, 3.05, 43.89], [-11.48, 3.18, 43.89], [-10.32, 5.52, 43.89], [-10.84, 4.6, 42.14], [-12.91, 4.46, 42.14], [-10.72, 0.57, 42.14], [-1.2, 3.05, 40.39], [-11.48, 3.18, 40.39], [-10.32, 5.52, 40.39], [-10.84, 4.6, 38.64], [-12.91, 4.46, 38.64], [-10.72, 0.57, 38.64], [-1.2, 3.05, 36.89], [-11.48, 3.18, 36.89], [-10.32, 5.52, 36.89], [-10.74, 4.72, 35.07], [-12.87, 4.44, 35.07], [-10.67, 0.55, 35.07], [-1.32, 3.0, 33.4], [-11.67, 3.25, 32.91], [-10.04, 5.14, 33.12], [-11.05, 4.46, 31.35], [-0.83, 4.76, 30.84], [-10.54, 0.41, 31.64], [-2.03, 5.86, 48.95], [-4.11, 5.72, 49.21], [-1.76, 1.62, 49.25], [-4.74, 4.33, 47.68], [-2.62, 4.57, 47.46], [-0.26, 0.65, 47.4], [-1.92, 6.13, 45.55], [-3.93, 6.08, 45.54], [-1.56, 2.12, 45.7], [-4.54, 4.59, 43.89], [-2.47, 4.73, 43.89], [-0.3, 0.88, 43.89], [-1.83, 6.14, 42.14], [-3.9, 6.01, 42.14], [-1.7, 2.12, 42.14], [-4.54, 4.59, 40.39], [-2.47, 4.73, 40.39], [-0.3, 0.88, 40.39], [-1.83, 6.14, 38.64], [-3.9, 6.01, 38.64], [-1.7, 2.12, 38.64], [-4.54, 4.59, 36.89], [-2.47, 4.73, 36.89], [-0.3, 0.88, 36.89], [-1.76, 6.13, 35.18], [-3.83, 6.03, 35.14], [-1.61, 2.1, 35.16], [-4.47, 4.67, 33.37], [-2.34, 4.8, 33.26], [-0.2, 0.97, 33.43], [-0.92, 0.16, 31.79], [-3.95, 6.16, 31.88], [-1.78, 2.15, 31.59], [-4.36, 1.23, 48.95], [-6.44, 1.08, 49.21], [-5.1, 3.17, 49.25], [-8.08, 5.88, 47.68], [-5.96, 6.11, 47.46], [-3.6, 2.2, 47.4], [-4.25, 1.5, 45.55], [-6.26, 1.44, 45.54], [-4.9, 3.67, 45.7], [-7.88, 6.14, 43.89], [-4.8, 0.09, 43.89], [-3.64, 2.43, 43.89], [-4.16, 1.5, 42.14], [-6.23, 1.37, 42.14], [-5.05, 3.66, 42.14], [-7.88, 6.14, 40.39], [-4.8, 0.09, 40.39], [-3.64, 2.43, 40.39], [-4.16, 1.5, 38.64], [-6.23, 1.37, 38.64], [-5.05, 3.66, 38.64], [-7.88, 6.14, 36.89], [-4.8, 0.09, 36.89], [-3.64, 2.43, 36.89], [-4.22, 1.47, 35.23], [-6.22, 1.41, 35.28], [-5.07, 3.73, 35.12], [-8.07, 6.0, 33.29], [-4.86, 0.05, 33.53], [-3.54, 2.49, 33.55], [-4.43, 1.52, 32.02], [-6.43, 1.46, 32.15], [-5.1, 3.6, 31.79]], "largest_force_eV_per_A": 0.055}, "notes_on_the_results": {"warnings": ["The crystals have begun to react or mix, and the values include that. These atoms have lost at least half of their shortest bonds to their own crystal, and are bonded to the other: 1 O of In₄Sn₃O₁₂ (from In to Hf)."]}, "run_times": ["structure search with the learned potential PET-MAD and D3 (284 atoms): 1,761 s on 16 vCPUs (AMD EPYC).", "r²SCAN+rVV10 potentials and edges of a bulk crystal in our DFT code, 2 runs (6 to 38 atoms): 4 to 14 s each on 16 vCPUs (AMD EPYC).", "HSE06 band edges of a bulk crystal in our DFT code (38 atoms): 17 s on 60 vCPUs (AMD EPYC).", "HSE06 band edges of a bulk crystal in our DFT code (6 atoms): 7 s on 16 vCPUs (AMD EPYC).", "r²SCAN+rVV10 relaxation of a slab in our DFT code, 7 runs (132 to 284 atoms): 174 to 2,607 s each on 16 vCPUs (AMD EPYC).", "r²SCAN+rVV10 single point of a slab in our DFT code, 7 runs (132 to 284 atoms): 117 to 762 s each on 16 vCPUs (AMD EPYC, Intel Xeon)."]}